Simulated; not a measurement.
{"subject": "Diffusion of the Co vacancy along the coincidence interface of Si-terminated CoSi2(111) with Ta-terminated WC-type TaN(0001)", "series": ["Vacancies, alone or with a guest, diffusing along the coincidence interface of Si-terminated CoSi2(111) with Ta-terminated WC-type TaN(0001), in which the moving element changes", "Diffusion of the Co vacancy along interfaces of CoSi2 (fluorite), in which the liner or cap changes"], "method": "Plane-wave PAW r²SCAN, at a cutoff of 510 eV, with no spin–orbit coupling, zero-point energy, tunnelling or entropy. The periodic cell has 189 sites and one defect, 9.9 Å from its images. Its size is fixed, as are the atoms at its second interface, 15.5 Å away through the CoSi2 and 11.0 Å on the other side. The perfect crystal's cell has 96 sites, and meshes that are about as dense. A learned potential proposed the defect's forms and the hops between them, some of several atoms at once, from 4.5 Å into the CoSi2, where heights are negative, to 1.0 Å beyond the interface. An optimiser of ours then relaxed on r²SCAN's forces the forms that might be lowest, and the forms and saddles of the lowest routes, aiming at 0.03 eV/Å, on 4 k-points and with a Gaussian smearing of 0.25 eV. Those runs had no spin. For some lesser hop it found only a path that stays under the route's top, and no saddle. Hops in which atoms pass from site to site in a ring round the cell, or that take an antisite about half its width from the rest of the defect, were left out. Each relaxed hop was traced from end to end, in steps that move no atom by more than about 1 Å, so a short one may have no points but its ends and its top. No frequencies were calculated. Each energy is a single point on 24 k-points, with a search for lower electronic states, extrapolated from a smearing of 0.15 eV. There the program solves a few k-points and interpolates to the rest, and the search's trials take a coarser mesh. The other methods are such single points on r²SCAN's deciding structures, on 24 k-points, scaled to their own volume of CoSi2: PBEsol (480 eV, lengths × 0.9993) and RPBE (480 eV, lengths × 1.0144). Lengths, charges and moments are r²SCAN's. A route is a chain of hops that carries the defect on without end, at least partly along the named direction, and its migration barrier is its highest point over that defect's lowest form. Either element could hop into the vacancy, making antisites near it (up to three in the search's starts), so the defect is any such group that lacks one Co atom, and it travels whole. Routes that need a second vacancy are left out. The clean interface has the crystal's composition, and a strongly bound defect may mean that a real one doesn't. Each migration barrier counts from the lowest state in its own cell, so where the interface binds the mover it can have a higher one than the crystal and still carry more.", "known_errors": "In random cases without a gap, a second search, twice as hard and on another potential, changed the easiest direction's value by 0.03 eV on average (2% of the mean value), and by over 0.1 eV in 4 of 32, and the other direction's by 0.02 eV on average (1% of the mean value), and by over 0.1 eV in 3 of 32. In tests, mostly of metals' grain boundaries, a new search in a cell of about twice the area changed the easiest direction's value by 0.15 eV on average (8% of the mean value), and by over 0.1 eV in 7 of 12, and the other direction's by 0.13 eV on average (6% of the mean value), and by over 0.1 eV in 3 of 11. One ordered boundary or interface at 0 K isn't a real one, which is more disordered and has many routes. ", "lab_check": "This sort missed its lab check, of activation energies along wires' interfaces. Differences between liners or caps were off by 0.39 eV, or 128% of their measured size. Real liners and caps are often amorphous, and ours are crystals.", "clean_interface": {"method": "r²SCAN", "surface_cells_of_wire_and_partner": [7, 12], "angle_between_their_shortest_lattice_vectors_deg": 10.9, "wire_strain_percent": 0, "partner_principal_strains_percent": [-2.2, -2.2], "wire_thickness_A": 15.5, "partner_thickness_A": 11.0, "wire_atoms_in_a_full_layer": 21, "wire_atoms_added_at_the_interface": 0, "wires_outer_layers": [{"atoms": 21, "spacing_from_the_partners_first_layer_A": 2.78}], "pairs_across_the_interface": {"Co-N": {"shortest_A": 3.96}, "Co-Ta": {"shortest_A": 2.75, "within_3.55_A": {"pairs_per_nm2": 21.0, "mean_A": 3.06}}, "Si-N": {"shortest_A": 3.57}, "Si-Ta": {"shortest_A": 2.42, "within_3.37_A": {"pairs_per_nm2": 25.7, "mean_A": 2.79}}}, "a_layer_of_the_wire": "It has 3 planes, over which its values are means. The outermost plane is 2.15 Å from the partner's first layer.", "work_of_separation_J_m2": 3.88, "work_of_parting_one_layer_within_the_wire_J_m2": 2.96, "found_by": "learned potentials' searches over translations and the number of the wire's formula units, with the lowest forms relaxed in r²SCAN. The orientation and termination were chosen, and the interface was kept sharp."}, "in_the_perfect_crystal": [{"defect": "the Co vacancy", "searched": {"PET-OMAT": {"starts": 76, "forms": 35, "paths": 218}, "r²SCAN": {"forms": 7, "paths": 2, "further_tops_looked_at": 4}}, "forms": [{"form": "A", "emptiest_Co_site_before_it_was_emptied": {"neighbours_A": {"Si": [2.3, 2.3, 2.3, 2.3, 2.3, 2.3, 2.3, 2.3]}, "next_atom_beyond_those_A": 3.76, "Voronoi_volume_A3": 10.6}, "nearest_atom_to_that_site_now_A": 2.27, "over_the_lowest_form_eV": {"r²SCAN": 0.0}}, {"form": "B", "emptiest_Co_site_before_it_was_emptied": {"neighbours_A": {"Si": [2.3, 2.3, 2.3, 2.3, 2.3, 2.3, 2.3, 2.3]}, "next_atom_beyond_those_A": 3.76, "Voronoi_volume_A3": 10.6}, "nearest_atom_to_that_site_now_A": 2.27, "host_atoms_well_off_their_sites": 1, "over_the_lowest_form_eV": {"r²SCAN": 1.42}}, {"form": "C", "antisites": ["Si on Co, 4.4 Å from the empty site"], "element_of_the_empty_site": "Si", "emptiest_Si_site_before_it_was_emptied": {"neighbours_A": {"Co": [2.3, 2.3, 2.3, 2.3], "Si": [2.66, 2.66, 2.66, 2.66, 2.66, 2.66]}, "next_atom_beyond_those_A": 3.76, "Voronoi_volume_A3": 13.5}, "nearest_atom_to_that_site_now_A": 2.15, "over_the_lowest_form_eV": {"r²SCAN": 2.16}}, {"form": "D", "antisites": ["Co on Si, 2.3 Å from the empty site", "Si on Co, 3.8 Å from the empty site"], "element_of_the_empty_site": "Co", "emptiest_Co_site_before_it_was_emptied": {"neighbours_A": {"Si": [2.3, 2.3, 2.3, 2.3, 2.3, 2.3, 2.3, 2.3]}, "next_atom_beyond_those_A": 3.76, "Voronoi_volume_A3": 10.6}, "nearest_atom_to_that_site_now_A": 1.95, "over_the_lowest_form_eV": {"r²SCAN": 2.42}}, {"form": "E", "antisites": ["Si on Co, 3.8 Å from the empty site"], "atoms_between_sites": ["Co"], "element_of_the_empty_site": "Co", "emptiest_Co_site_before_it_was_emptied": {"neighbours_A": {"Si": [2.3, 2.3, 2.3, 2.3, 2.3, 2.3, 2.3, 2.3]}, "next_atom_beyond_those_A": 3.76, "Voronoi_volume_A3": 10.6}, "nearest_atom_to_that_site_now_A": 2.16, "host_atoms_well_off_their_sites": 1, "over_the_lowest_form_eV": {"r²SCAN": 2.59}}, {"form": "F", "antisites": ["Si on Co, 2.3 Å from the empty site", "Si on Co, 2.3 Å from the empty site"], "atoms_between_sites": ["Co"], "element_of_the_empty_site": "Si", "emptiest_Si_site_before_it_was_emptied": {"neighbours_A": {"Co": [2.3, 2.3, 2.3, 2.3], "Si": [2.66, 2.66, 2.66, 2.66, 2.66, 2.66]}, "next_atom_beyond_those_A": 3.76, "Voronoi_volume_A3": 13.5}, "nearest_atom_to_that_site_now_A": 1.96, "host_atoms_well_off_their_sites": 1, "over_the_lowest_form_eV": {"r²SCAN": 2.94}}, {"form": "G", "emptiest_Co_site_before_it_was_emptied": {"neighbours_A": {"Si": [2.3, 2.3, 2.3, 2.3, 2.3, 2.3, 2.3, 2.3]}, "next_atom_beyond_those_A": 3.76, "Voronoi_volume_A3": 10.6}, "nearest_atom_to_that_site_now_A": 2.26, "host_atoms_well_off_their_sites": 2, "over_the_lowest_form_eV": {"r²SCAN": 3.37}}], "main_hops": [{"hop": 1, "between_forms": ["A", "B"], "atoms_that_move_A": [["Co", 2.55]], "Co_at_the_top": {"neighbours_A": {"Si": [2.13, 2.14, 2.16, 2.17]}, "next_atom_beyond_those_A": 2.74, "Voronoi_volume_A3": 13.2, "Bader_charge_e": -0.87}, "top_over_its_two_ends_eV": {"r²SCAN": [2.63, 1.2]}, "top_over_the_lowest_form_eV": {"r²SCAN": 2.63}}], "lowest_route_in_any_direction": {"hops_in_a_repeat": 2, "repeat_A": 3.76, "highest_hop": 1, "migration_barrier_eV": {"r²SCAN": 2.63, "PBEsol": 2.56, "RPBE": 2.32}}}], "at_the_interface": [{"defect": "the Co vacancy", "searched": {"PET-OMAT": {"starts": 790, "forms": 326, "paths": 460}, "r²SCAN": {"forms": 32, "paths": 15, "further_tops_looked_at": 16}}, "forms": [{"form": "A", "emptiest_Co_site_before_it_was_emptied": {"height_A": -1.8, "neighbours_A": {"Si": [2.15, 2.22, 2.26, 2.27, 2.32, 2.33, 2.34]}, "next_atom_beyond_those_A": 3.0, "Voronoi_volume_A3": 11.2}, "nearest_atom_to_that_site_now_A": 1.55, "over_the_lowest_form_eV": {"r²SCAN": 0.0}}, {"form": "B", "atoms_between_sites": ["Si"], "element_of_the_empty_site": "Si", "emptiest_Si_site_before_it_was_emptied": {"height_A": -1.19, "neighbours_A": {"Co": [2.15, 2.26, 2.28], "Si": [2.39, 2.52, 2.67], "Ta": [2.42]}, "next_atom_beyond_those_A": 3.28, "Voronoi_volume_A3": 13.6}, "nearest_atom_to_that_site_now_A": 1.48, "over_the_lowest_form_eV": {"r²SCAN": 0.11}}, {"form": "C", "emptiest_Co_site_before_it_was_emptied": {"height_A": -1.94, "neighbours_A": {"Si": [2.2, 2.21, 2.22, 2.23, 2.24, 2.25, 2.28]}, "next_atom_beyond_those_A": 2.94, "Voronoi_volume_A3": 10.5}, "nearest_atom_to_that_site_now_A": 1.82, "over_the_lowest_form_eV": {"r²SCAN": 0.5}}, {"form": "D", "emptiest_Co_site_before_it_was_emptied": {"height_A": -1.94, "neighbours_A": {"Si": [2.2, 2.21, 2.22, 2.23, 2.24, 2.25, 2.28]}, "next_atom_beyond_those_A": 2.94, "Voronoi_volume_A3": 10.5}, "nearest_atom_to_that_site_now_A": 1.84, "over_the_lowest_form_eV": {"r²SCAN": 0.62}}, {"form": "E", "emptiest_Co_site_before_it_was_emptied": {"height_A": -1.8, "neighbours_A": {"Si": [2.15, 2.22, 2.26, 2.27, 2.32, 2.33, 2.34]}, "next_atom_beyond_those_A": 3.0, "Voronoi_volume_A3": 11.2}, "nearest_atom_to_that_site_now_A": 1.32, "host_atoms_well_off_their_sites": 1, "over_the_lowest_form_eV": {"r²SCAN": 0.71}}, {"form": "F", "emptiest_Co_site_before_it_was_emptied": {"height_A": -1.43, "neighbours_A": {"Si": [2.19, 2.24, 2.29, 2.34, 2.34, 2.5, 2.51]}, "next_atom_beyond_those_A": 2.79, "Voronoi_volume_A3": 11.8}, "nearest_atom_to_that_site_now_A": 1.53, "over_the_lowest_form_eV": {"r²SCAN": 0.74}}, {"form": "G", "emptiest_Co_site_before_it_was_emptied": {"height_A": -1.43, "neighbours_A": {"Si": [2.19, 2.24, 2.29, 2.34, 2.34, 2.5, 2.51]}, "next_atom_beyond_those_A": 2.79, "Voronoi_volume_A3": 11.8}, "nearest_atom_to_that_site_now_A": 1.96, "over_the_lowest_form_eV": {"r²SCAN": 0.84}}, {"form": "H", "emptiest_Co_site_before_it_was_emptied": {"height_A": -1.8, "neighbours_A": {"Si": [2.15, 2.22, 2.26, 2.27, 2.32, 2.33, 2.34]}, "next_atom_beyond_those_A": 3.0, "Voronoi_volume_A3": 11.2}, "nearest_atom_to_that_site_now_A": 1.4, "host_atoms_well_off_their_sites": 1, "over_the_lowest_form_eV": {"r²SCAN": 0.88}}, {"form": "I", "atoms_between_sites": ["Co", "Si", "Si"], "element_of_the_empty_site": "Si", "emptiest_Si_site_before_it_was_emptied": {"height_A": -1.04, "neighbours_A": {"Co": [2.17, 2.24, 2.27], "Si": [2.44, 2.59, 2.74], "Ta": [2.47]}, "next_atom_beyond_those_A": 2.76, "Voronoi_volume_A3": 13.0}, "nearest_atom_to_that_site_now_A": 1.49, "over_the_lowest_form_eV": {"r²SCAN": 1.12}}, {"form": "J", "atoms_between_sites": ["Co", "Si", "Si"], "element_of_the_empty_site": "Si", "emptiest_Si_site_before_it_was_emptied": {"height_A": -2.49, "neighbours_A": {"Co": [2.25, 2.32, 2.33, 2.37], "Si": [2.52, 2.59, 2.6, 2.64, 2.69, 2.71]}, "next_atom_beyond_those_A": 3.62, "Voronoi_volume_A3": 13.1}, "nearest_atom_to_that_site_now_A": 1.55, "host_atoms_well_off_their_sites": 2, "over_the_lowest_form_eV": {"r²SCAN": 1.16}}, {"form": "K", "atoms_between_sites": ["Si", "Si"], "element_of_the_empty_site": "Si", "emptiest_Si_site_before_it_was_emptied": {"height_A": -2.49, "neighbours_A": {"Co": [2.25, 2.32, 2.33, 2.37], "Si": [2.52, 2.59, 2.6, 2.64, 2.69, 2.71]}, "next_atom_beyond_those_A": 3.62, "Voronoi_volume_A3": 13.1}, "nearest_atom_to_that_site_now_A": 1.48, "host_atoms_well_off_their_sites": 2, "over_the_lowest_form_eV": {"r²SCAN": 1.22}}, {"form": "L", "antisites": ["Si on Co, 3.8 Å from the empty site"], "atoms_between_sites": ["Co"], "element_of_the_empty_site": "Co", "emptiest_Co_site_before_it_was_emptied": {"height_A": -1.8, "neighbours_A": {"Si": [2.15, 2.22, 2.26, 2.27, 2.32, 2.33, 2.34]}, "next_atom_beyond_those_A": 3.0, "Voronoi_volume_A3": 11.2}, "nearest_atom_to_that_site_now_A": 1.99, "host_atoms_well_off_their_sites": 1, "over_the_lowest_form_eV": {"r²SCAN": 1.55}}, {"form": "M", "emptiest_Co_site_before_it_was_emptied": {"height_A": -1.46, "neighbours_A": {"Si": [2.27, 2.28, 2.33, 2.33, 2.37, 2.46, 2.47], "Ta": [2.82]}, "next_atom_beyond_those_A": 3.24, "Voronoi_volume_A3": 12.4}, "nearest_atom_to_that_site_now_A": 2.05, "host_atoms_well_off_their_sites": 1, "over_the_lowest_form_eV": {"r²SCAN": 2.83}}], "main_hops": [{"hop": 1, "between_forms": ["L", "B"], "atoms_that_move_A": [["Co", 2.65]], "Co_at_the_top": {"height_A": -1.92, "neighbours_A": {"Si": [2.12, 2.17, 2.28, 2.28], "Co": [2.51]}, "next_atom_beyond_those_A": 2.94, "Voronoi_volume_A3": 14.3, "Bader_charge_e": -0.8}, "top_over_its_two_ends_eV": {"r²SCAN": [0.89, 2.33]}, "top_over_the_lowest_form_eV": {"r²SCAN": 2.44}}, {"hop": 2, "between_forms": ["K", "J"], "atoms_that_move_A": [["Co", 2.67]], "Co_at_the_top": {"height_A": -2.36, "neighbours_A": {"Si": [2.13, 2.14, 2.14, 2.4]}, "next_atom_beyond_those_A": 2.88, "Voronoi_volume_A3": 14.7}, "top_over_its_two_ends_eV": {"r²SCAN": [1.39, 1.45]}, "top_over_the_lowest_form_eV": {"r²SCAN": 2.61}}, {"hop": 3, "between_forms": ["M", "C"], "atoms_that_move_A": [["Co", 2.32]], "Co_at_the_top": {"height_A": -0.7, "neighbours_A": {"Si": [2.07, 2.16, 2.17, 2.39], "Ta": [2.37, 2.43], "Co": [2.6]}, "next_atom_beyond_those_A": 2.99, "Voronoi_volume_A3": 12.2, "Bader_charge_e": -1.44}, "top_over_its_two_ends_eV": {"r²SCAN": [0.04, 2.37]}, "top_over_the_lowest_form_eV": {"r²SCAN": 2.87}}, {"hop": 4, "between_forms": ["M", "I"], "atoms_that_move_A": [["Si", 2.14], ["Co", 2.13], ["Si", 0.82]], "Si_at_the_top": {"height_A": -1.07, "neighbours_A": {"Co": [2.17, 2.23, 2.24]}, "next_atom_beyond_those_A": 2.49, "Voronoi_volume_A3": 14.4, "Bader_charge_e": 0.11}, "top_over_its_two_ends_eV": {"r²SCAN": [0.22, 1.93]}, "top_over_the_lowest_form_eV": {"r²SCAN": 3.05}}], "lowest_route_along_[-101]": {"highest_hop": 4, "migration_barrier_eV": {"r²SCAN": 3.05, "PBEsol": 2.98, "RPBE": 2.72}}, "lowest_route_along_[1-21]": {"highest_hop": 4, "migration_barrier_eV": {"r²SCAN": 3.05, "PBEsol": 2.98, "RPBE": 2.72}}}], "result": {"in the perfect crystal": {"migration_barrier_eV": {"r²SCAN": 2.63, "PBEsol": 2.56, "RPBE": 2.32}}, "along [-101]": {"migration_barrier_eV": {"r²SCAN": 3.05, "PBEsol": 2.98, "RPBE": 2.72}}, "along [1-21]": {"migration_barrier_eV": {"r²SCAN": 3.05, "PBEsol": 2.98, "RPBE": 2.72}}, "segregation_energy_eV_negative_if_bound": {"r²SCAN": -0.64, "PBEsol": -0.68, "RPBE": -0.65}, "easiest_top_over_the_lowest_state_in_the_perfect_crystal_eV": {"r²SCAN": 2.42, "PBEsol": 2.31, "RPBE": 2.06}, "easiest_direction_less_the_perfect_crystal_eV": {"r²SCAN": 0.43, "PBEsol": 0.43, "RPBE": 0.4}, "agreement": "The methods agree on the sign. In r²SCAN, PBEsol and RPBE the migration barrier is higher along the interface. They span 0.03 eV, or 7% of the largest.", "with_the_segregation_energy_counted": {"about": "That difference plus the segregation energy is the change in the activation energy of the flux that this defect carries, while it's dilute and in equilibrium with the perfect crystal. A strongly bound one soon fills its sites, and then gains less. Another defect may carry more.", "easiest_direction_less_the_perfect_crystal_eV": {"r²SCAN": -0.21, "PBEsol": -0.25, "RPBE": -0.25}, "agreement": "The methods agree on the sign. In r²SCAN, PBEsol and RPBE that flux has a lower activation energy along the interface. They span 0.04 eV, or 16% of the largest."}, "log10_rates": {"about": "The common logarithm of (kT/h) exp(−E/kT), per second, with that migration barrier as E. The prefactor is assumed, and entropies and correlation are left out, so it may be off by a few powers of ten. It's for a defect that is already there.", "at_100_C": {"easiest direction": {"r²SCAN": -28.3, "PBEsol": -27.4, "RPBE": -23.8, "spread": 4.5}, "perfect crystal": {"r²SCAN": -22.6, "PBEsol": -21.7, "RPBE": -18.4, "spread": 4.2}}, "at_400_C": {"easiest direction": {"r²SCAN": -9.7, "PBEsol": -9.2, "RPBE": -7.2, "spread": 2.5}, "perfect crystal": {"r²SCAN": -6.5, "PBEsol": -6.0, "RPBE": -4.2, "spread": 2.3}}}}, "structures": {"of": "the Co vacancy, at the interface, relaxed in r²SCAN", "cell_A": [[9.3964, 3.255, 0.0], [-7.5171, 6.51, 0.0], [-0.1639, 0.9145, 26.5371]], "interface_at_z_A": 13.27, "symbols": "Si Si Si Si Si Si Si Si Si Si Si Si Si Si N N N N N N N N N N N N Ta Ta Ta Ta Ta Ta Ta Ta Ta Ta Ta Ta Co Co Co Co Co Co Co Si Si Si Si Si Si Si Si Si Si Si Si Si Si Si Si Si Si Si Si Si Si Si Si Si Si Si Si Si Si Si Si Si Si Si Si Si Si Si Si Si Si Si Si Si Si Si Si Si Si Si Si Si Si Si Si Ta Ta Ta Ta Ta Ta Ta Ta Ta Ta Ta Ta N N N N N N N N N N N N Ta Ta Ta Ta Ta Ta Ta Ta Ta Ta Ta Ta N N N N N N N N N N N N Ta Ta Ta Ta Ta Ta Ta Ta Ta Ta Ta Ta Co Co Co Co Co Co Co Co Co Co Co Co Co Co Co Co Co Co Co Co Co Co Co Co Co Co Co", "lowest_form_A": [[1.67, 10.32, 25.23], [-2.22, 3.85, 25.54], [-4.14, 7.26, 25.21], [1.7, 3.81, 25.21], [-0.37, 7.23, 25.24], [5.19, 3.73, 25.2], [3.33, 7.01, 25.23], [7.32, 3.99, 0.1], [-3.95, 4.06, 0.1], [1.69, 0.74, 0.13], [-0.13, 4.01, 0.1], [-2.02, 7.27, 0.14], [3.58, 4.04, 0.13], [1.71, 7.27, 0.1], [3.73, 4.38, 21.62], [-0.01, 7.63, 21.68], [0.94, 4.9, 21.61], [1.87, 2.2, 21.62], [-2.83, 8.19, 21.63], [-1.88, 5.46, 21.58], [-0.97, 2.74, 21.58], [-4.71, 6.03, 21.6], [5.61, 6.57, 21.57], [6.53, 3.84, 21.6], [1.85, 9.8, 21.67], [2.8, 7.1, 21.67], [5.26, 4.99, 23.02], [1.55, 8.18, 23.33], [2.44, 5.46, 23.11], [3.42, 2.76, 23.17], [-1.25, 8.77, 23.11], [-0.32, 5.97, 23.08], [0.57, 3.22, 23.02], [-3.07, 6.56, 23.03], [-2.21, 3.84, 23.08], [8.09, 4.4, 23.07], [-5.94, 7.06, 23.11], [4.4, 7.66, 23.07], [-0.28, 9.35, 25.7], [5.3, 6.03, 25.63], [-5.94, 5.94, 25.7], [-0.35, 2.76, 25.63], [-2.2, 6.02, 25.65], [3.42, 2.76, 26.13], [1.46, 6.03, 25.7], [-5.82, 5.09, 1.59], [-0.18, 1.84, 1.58], [-2.05, 5.1, 1.58], [3.58, 1.84, 1.79], [1.69, 5.1, 1.59], [-0.17, 8.36, 1.59], [5.45, 5.11, 1.58], [1.67, 9.43, 3.16], [-2.06, 2.93, 3.16], [-3.94, 6.17, 3.17], [1.69, 2.93, 3.17], [-0.16, 6.16, 3.17], [5.46, 2.93, 3.17], [3.58, 6.21, 3.16], [-3.95, 4.01, 4.67], [-5.84, 7.26, 4.69], [-0.19, 4.0, 4.68], [-2.07, 7.26, 4.7], [3.57, 4.0, 4.7], [1.68, 7.26, 4.68], [7.32, 4.01, 4.67], [3.56, 8.34, 6.2], [-0.2, 1.84, 6.22], [-2.08, 5.09, 6.25], [3.57, 1.84, 6.23], [1.69, 5.09, 6.25], [-0.19, 8.34, 6.24], [5.44, 5.09, 6.23], [-2.11, 2.93, 7.76], [-3.94, 6.18, 7.75], [1.68, 2.92, 7.76], [-0.22, 6.15, 7.76], [5.46, 2.92, 7.75], [3.57, 6.13, 7.73], [1.68, 9.44, 7.73], [-3.94, 3.98, 9.36], [-5.84, 7.25, 9.12], [-0.23, 4.02, 9.37], [-2.08, 7.24, 9.36], [3.56, 4.0, 9.34], [1.7, 7.24, 9.18], [7.3, 4.0, 9.32], [-0.23, 1.86, 10.8], [-2.1, 5.09, 10.87], [3.54, 1.79, 10.8], [1.64, 5.03, 10.8], [-0.29, 8.35, 10.77], [5.4, 5.07, 10.84], [3.58, 8.28, 10.74], [-2.01, 2.76, 12.21], [-4.16, 6.14, 12.25], [1.67, 2.76, 12.24], [0.56, 6.69, 12.18], [5.26, 2.9, 12.18], [3.44, 6.34, 12.16], [1.72, 9.47, 12.26], [5.32, 4.95, 14.13], [1.58, 8.11, 14.38], [2.46, 5.44, 14.35], [3.44, 2.8, 14.31], [-1.22, 8.7, 14.36], [-0.38, 6.0, 14.38], [0.55, 3.31, 14.42], [-3.09, 6.6, 14.44], [-2.2, 3.91, 14.39], [8.12, 4.37, 14.34], [-5.96, 7.12, 14.25], [4.4, 7.66, 14.33], [3.75, 4.39, 15.76], [-0.0, 7.63, 15.85], [0.92, 4.92, 15.86], [1.87, 2.22, 15.79], [-2.81, 8.21, 15.84], [-1.9, 5.48, 15.89], [-0.98, 2.75, 15.84], [-4.71, 6.02, 15.81], [5.61, 6.56, 15.77], [6.56, 3.85, 15.77], [1.87, 9.8, 15.79], [2.82, 7.07, 15.82], [5.31, 4.93, 17.22], [1.56, 8.18, 17.28], [2.5, 5.47, 17.26], [3.43, 2.76, 17.25], [-1.26, 8.73, 17.27], [-0.32, 6.01, 17.29], [0.61, 3.29, 17.28], [-3.15, 6.56, 17.29], [-2.22, 3.84, 17.27], [8.13, 4.38, 17.26], [-5.97, 7.1, 17.25], [4.37, 7.64, 17.26], [3.74, 4.38, 18.7], [-0.01, 7.64, 18.74], [0.93, 4.93, 18.73], [1.87, 2.21, 18.71], [-2.83, 8.19, 18.73], [-1.89, 5.47, 18.73], [-0.96, 2.75, 18.72], [-4.72, 6.02, 18.71], [5.61, 6.55, 18.7], [6.56, 3.84, 18.7], [1.86, 9.8, 18.73], [2.8, 7.1, 18.73], [5.3, 4.92, 20.15], [1.55, 8.18, 20.23], [2.49, 5.47, 20.18], [3.43, 2.76, 20.18], [-1.27, 8.72, 20.19], [-0.32, 6.01, 20.19], [0.61, 3.29, 20.16], [-3.15, 6.56, 20.17], [-2.21, 3.84, 20.16], [8.12, 4.37, 20.17], [-5.97, 7.1, 20.18], [4.36, 7.65, 20.17], [1.7, 7.27, 2.35], [7.33, 4.02, 2.35], [-3.93, 4.02, 2.35], [1.66, 0.74, 2.38], [-0.18, 4.0, 2.35], [-2.02, 7.25, 2.39], [3.58, 4.05, 2.39], [3.56, 6.17, 5.45], [1.68, 9.43, 5.45], [-2.08, 2.93, 5.46], [-3.95, 6.18, 5.46], [1.69, 2.92, 5.47], [-0.19, 6.17, 5.47], [5.46, 2.92, 5.46], [5.43, 5.08, 8.56], [3.57, 8.3, 8.5], [-0.24, 1.86, 8.55], [-2.1, 5.09, 8.58], [3.6, 1.85, 8.55], [1.67, 5.08, 8.58], [-0.18, 8.33, 8.57], [7.23, 3.89, 11.75], [-3.91, 3.9, 11.83], [-5.9, 7.2, 11.34], [-0.23, 4.16, 11.84], [-2.03, 7.16, 11.89], [3.48, 4.09, 11.8]], "top_of_the_easiest_route_A": [[1.67, 10.32, 25.23], [-2.22, 3.85, 25.54], [-4.14, 7.26, 25.21], [1.7, 3.81, 25.21], [-0.37, 7.23, 25.24], [5.19, 3.73, 25.2], [3.33, 7.01, 25.23], [7.32, 3.99, 0.1], [-3.95, 4.06, 0.1], [1.69, 0.74, 0.13], [-0.13, 4.01, 0.1], [-2.02, 7.27, 0.14], [3.58, 4.04, 0.13], [1.71, 7.27, 0.1], [3.73, 4.38, 21.62], [-0.01, 7.63, 21.68], [0.94, 4.9, 21.61], [1.87, 2.2, 21.62], [-2.83, 8.19, 21.63], [-1.88, 5.46, 21.58], [-0.97, 2.74, 21.58], [-4.71, 6.03, 21.6], [5.61, 6.57, 21.57], [6.53, 3.84, 21.6], [1.85, 9.8, 21.67], [2.8, 7.1, 21.67], [5.26, 4.99, 23.02], [1.55, 8.18, 23.33], [2.44, 5.46, 23.11], [3.42, 2.76, 23.17], [-1.25, 8.77, 23.11], [-0.32, 5.97, 23.08], [0.57, 3.22, 23.02], [-3.07, 6.56, 23.03], [-2.21, 3.84, 23.08], [8.09, 4.4, 23.07], [-5.94, 7.06, 23.11], [4.4, 7.66, 23.07], [-0.28, 9.35, 25.7], [5.3, 6.03, 25.63], [-5.94, 5.94, 25.7], [-0.35, 2.76, 25.63], [-2.2, 6.02, 25.65], [3.42, 2.76, 26.13], [1.46, 6.03, 25.7], [-5.79, 5.11, 1.58], [-0.16, 1.85, 1.56], [-2.02, 5.12, 1.57], [3.62, 1.87, 1.79], [1.73, 5.12, 1.58], [-0.14, 8.38, 1.58], [5.48, 5.13, 1.56], [1.71, 9.45, 3.12], [-2.02, 2.96, 3.11], [-3.9, 6.2, 3.14], [1.74, 2.96, 3.13], [-0.11, 6.19, 3.14], [5.51, 2.96, 3.15], [3.63, 6.24, 3.14], [-3.88, 4.07, 4.64], [-5.75, 7.31, 4.66], [-0.1, 4.05, 4.63], [-1.98, 7.31, 4.68], [3.66, 4.07, 4.67], [1.76, 7.3, 4.65], [7.4, 4.05, 4.64], [3.66, 8.41, 6.17], [-0.11, 1.88, 6.1], [-1.98, 5.14, 6.16], [3.66, 1.89, 6.22], [1.79, 5.14, 6.19], [-0.1, 8.39, 6.19], [5.54, 5.15, 6.19], [-1.99, 3.01, 7.66], [-3.81, 6.26, 7.69], [1.84, 3.0, 7.66], [-0.07, 6.23, 7.69], [5.56, 2.99, 7.73], [3.68, 6.25, 7.71], [1.78, 9.47, 7.66], [-3.8, 4.1, 9.27], [-5.72, 7.33, 9.08], [-0.1, 4.11, 9.18], [-1.94, 7.32, 9.33], [3.71, 4.09, 9.27], [1.84, 7.34, 9.22], [7.43, 4.04, 9.18], [-0.08, 1.85, 10.44], [-1.83, 5.15, 10.71], [3.75, 1.92, 10.81], [1.9, 5.22, 10.73], [-0.02, 8.36, 10.79], [5.64, 5.18, 10.76], [3.82, 8.44, 10.71], [-1.92, 2.86, 12.2], [-4.43, 6.62, 12.19], [1.82, 3.21, 12.23], [0.22, 6.28, 12.14], [5.56, 2.97, 12.13], [3.89, 6.31, 12.14], [2.0, 9.54, 12.28], [5.29, 4.9, 14.22], [1.52, 8.11, 14.39], [2.45, 5.44, 14.24], [3.46, 2.77, 14.33], [-1.25, 8.66, 14.39], [-0.42, 5.99, 14.48], [0.6, 3.29, 14.46], [-3.14, 6.52, 14.39], [-2.27, 3.88, 14.44], [8.11, 4.31, 14.36], [-5.97, 7.1, 14.37], [4.35, 7.66, 14.34], [3.73, 4.38, 15.76], [-0.02, 7.62, 15.9], [0.91, 4.93, 15.86], [1.86, 2.22, 15.84], [-2.84, 8.17, 15.85], [-1.93, 5.46, 15.92], [-0.99, 2.74, 15.84], [-4.73, 6.01, 15.84], [5.58, 6.54, 15.82], [6.52, 3.84, 15.81], [1.84, 9.78, 15.82], [2.78, 7.07, 15.81], [5.28, 4.92, 17.24], [1.54, 8.17, 17.3], [2.48, 5.46, 17.25], [3.42, 2.75, 17.26], [-1.28, 8.72, 17.29], [-0.34, 6.0, 17.32], [0.6, 3.29, 17.29], [-3.17, 6.55, 17.3], [-2.23, 3.82, 17.3], [8.11, 4.37, 17.27], [-5.98, 7.09, 17.28], [4.34, 7.63, 17.27], [3.73, 4.38, 18.71], [-0.02, 7.64, 18.76], [0.92, 4.92, 18.73], [1.86, 2.2, 18.73], [-2.85, 8.18, 18.73], [-1.91, 5.46, 18.74], [-0.97, 2.74, 18.73], [-4.73, 6.01, 18.73], [5.6, 6.55, 18.72], [6.54, 3.84, 18.72], [1.85, 9.8, 18.74], [2.79, 7.09, 18.74], [5.29, 4.92, 20.15], [1.54, 8.18, 20.24], [2.49, 5.47, 20.19], [3.42, 2.75, 20.19], [-1.27, 8.72, 20.19], [-0.33, 6.01, 20.19], [0.61, 3.29, 20.17], [-3.16, 6.56, 20.17], [-2.22, 3.84, 20.17], [8.11, 4.37, 20.18], [-5.98, 7.09, 20.19], [4.35, 7.64, 20.18], [1.74, 7.28, 2.34], [7.37, 4.04, 2.33], [-3.9, 4.04, 2.33], [1.7, 0.76, 2.36], [-0.14, 4.03, 2.33], [-1.99, 7.27, 2.38], [3.62, 4.08, 2.38], [3.65, 6.24, 5.43], [1.76, 9.47, 5.4], [-2.0, 2.98, 5.38], [-3.86, 6.24, 5.42], [1.79, 2.97, 5.4], [-0.1, 6.21, 5.42], [5.53, 2.97, 5.45], [5.56, 5.19, 8.52], [3.71, 8.43, 8.48], [-0.08, 1.94, 8.36], [-1.96, 5.18, 8.47], [3.68, 1.91, 8.57], [1.82, 5.14, 8.51], [-0.08, 8.38, 8.52], [7.48, 3.99, 11.51], [-3.62, 4.27, 11.83], [0.06, 1.99, 12.46], [-1.88, 7.16, 11.84], [3.74, 4.13, 11.73], [2.02, 7.4, 11.56]]}, "run_times": ["search for forms and paths on the learned potential PET-OMAT (188 atoms): 8,825 s on 16 vCPUs (AMD EPYC).", "r²SCAN relaxations of forms, paths and saddles in the DFT code, 35 runs (95 to 188 atoms): 52 to 8,791 s each on 8 vCPUs (AMD EPYC, Intel Xeon).", "r²SCAN relaxations of forms, paths and saddles in the DFT code, in which at least one calculation stopped for want of memory, 26 runs: 647 to 9,124 s each on 8 vCPUs (AMD EPYC, Intel Xeon).", "r²SCAN relaxations of forms, paths and saddles in the DFT code, 26 runs (188 atoms): 586 to 5,604 s each on 16 vCPUs (AMD EPYC, Intel Xeon, Intel Xeon 6975P-C).", "search for forms and paths on the learned potential PET-OMAT, 15 runs (95 to 188 atoms): 4 to 1,576 s each on 8 vCPUs (AMD EPYC, Intel Xeon).", "r²SCAN single point, with a search for lower electronic states, in the DFT code, 16 runs (188 atoms): 71 to 92 s each on one H100.", "r²SCAN single point, with a search for lower electronic states, in the DFT code, 3 runs (95 to 189 atoms): 33 to 73 s each on one H200.", "PBEsol stresses of the perfect crystal, for its lattice, in the DFT code (3 atoms): 6 s on 16 vCPUs (AMD EPYC).", "PBEsol single point, with a search for lower electronic states, in the DFT code, 2 runs (188 atoms): 38 to 43 s each on one H100.", "RPBE stresses of the perfect crystal, for its lattice, in the DFT code (3 atoms): 6 s on 16 vCPUs (AMD EPYC).", "RPBE single point, with a search for lower electronic states, in the DFT code, 2 runs (188 atoms): 31 s each on one H100.", "PBEsol single point, with a search for lower electronic states, in the DFT code (189 atoms): 31 s on one H200.", "RPBE single point, with a search for lower electronic states, in the DFT code (189 atoms): 32 s on one H200.", "r²SCAN single point, with a search for lower electronic states, in the DFT code, 8 runs (95 to 96 atoms): 340 to 666 s each on 8 vCPUs (AMD EPYC).", "r²SCAN single point, with a search for lower electronic states, in the DFT code, in which at least one calculation stopped for want of memory (95 atoms): 644 s on 8 vCPUs (AMD EPYC).", "PBEsol single point, with a search for lower electronic states, in the DFT code, 3 runs (95 to 96 atoms): 219 to 252 s each on 8 vCPUs (AMD EPYC).", "RPBE single point, with a search for lower electronic states, in the DFT code, 3 runs (95 to 96 atoms): 174 to 277 s each on 8 vCPUs (AMD EPYC)."]}